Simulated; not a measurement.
{"property": "nucleation of a metal on a surface: a small cluster, flat against heaped", "metal": "W", "atoms": 5, "substrate": "Rh(111)", "series": ["W clusters on Rh(111), by the number of atoms", "Clusters of 5 atoms on Rh(111), by the metal", "Clusters of 5 W atoms, by the substrate"], "slab": "The slab was cut from the bulk crystal, and its lowest 32 atoms are held. Its cell has 64 atoms.", "method": "Plane-wave PAW DFT, with a dipole correction, a 3×3 k-mesh and 0.15 eV of Gaussian smearing, from which the energies are extrapolated to none. PBEsol (cutoff 420 eV) chose the structures. r²SCAN+rVV10 (450 eV) and RPBE (420 eV) relaxed those again wherever they give a value, with no wider search. Each of these has its own lattice constant. In the DFT code each final energy had a search for lower electronic states with collinear spins, which doesn't try every magnetic order. There is no spin–orbit, zero-point or thermal term, and no vibrations were calculated. The free atom is in each method's lowest state, which needn't be the real atom's.", "search": "The learned potentials PET-MAD-S v1.6.0 and PET-OMat-S v1.0.0 (with D3) relaxed 200 random, grown and altered starts, and any that split or came within 4.3 Å of its periodic image was dropped. PBEsol at 420 eV on a 2×2 k-mesh shifted off Γ began to relax 15 of their low structures, and went on with 6, of which 4 had the full settings. A potential also chose some of the relaxations' steps, but every structure here ends on DFT's own forces (at most 0.06 eV/Å, or 0.08 in the other relaxed methods).", "definitions": "A cluster is heaped if an atom sits on top of others, or stands over 1.2 Å above one and clearly further from the slab, so an upright one counts. Any other is called flat, and can be tilted, puckered or even three-dimensional. Either may be a saddle. One under which a bond of the slab has parted counts apart, as reacted. Reactions, alloying and defects weren't searched for. But for their difference, the energies are of the lower of flat and heaped, and a positive binding is a gain.", "known_errors": "This method missed our own marks against measurements. In r²SCAN+rVV10, dimers' binding on metals had a median error of 47% (0.09 eV; always guessing the measured median gives 34%), too strong in 6 of 14, with the right sign in 10 of 11 changes over 0.1 eV. Lone atoms' binding, nearly all on metals, had a median error of 26% (0.53 eV; always guessing the measured median gives 15%), too strong in 21 of 26, with the right sign in 48 of 62 changes over 0.1 eV. Whether the flat cluster of six is the lower gave the observed wetting in 50 of 59 pairs, and wrongly said 'wets' in 9 and 'does not wet' in 0, while guessing that metals alone are wetted gets 50. No nitride, silica or passivated face was among these. A search of twice the effort from another seed, on 25 random pairs of this sort, ended over 0.1 eV lower for 8 of 129 structures and as much higher for 1 (by at most 1.2 eV, or 11% of that one's binding against free atoms). It found 6 forms that the first hadn't, and missed 3. With a denser mesh (and a metal one layer thicker) or a wider sheet, the binding per atom of 12 clusters of four against free atoms moved by at most 0.09 eV (2%). Heaped less flat moved by at most 0.11 eV (10% of its mean size), but for one case whose new search missed the lowest heap, by 2.0 eV.", "doubts": ["Some of these results are doubtful; see the notes after them."], "energies_eV": {"heaped less flat, for the whole cluster (positive if flat is lower)": {"PBEsol": 0.96, "r²SCAN+rVV10": 0.88, "RPBE": 0.59}, "binding per atom, against lone adatoms": {"PBEsol": 0.43, "r²SCAN+rVV10": 0.43, "RPBE": 0.34}, "binding of the last atom, against a lone adatom": {"PBEsol": 0.71, "r²SCAN+rVV10": 0.73, "RPBE": 0.58}, "energy per atom over the bulk metal": {"PBEsol": 1.45, "r²SCAN+rVV10": 1.55, "RPBE": 1.41}, "binding per atom, against free atoms": {"PBEsol": 7.7, "r²SCAN+rVV10": 6.8, "RPBE": 6.25}, "binding against two clusters, of 3 and 2 atoms": {"PBEsol": 1.55, "r²SCAN+rVV10": 1.49, "RPBE": 1.29}}, "agreement_on_the_sign": {"heaped less flat, for the whole cluster (positive if flat is lower)": "all 3 methods agree", "binding per atom, against lone adatoms": "all 3 methods agree"}, "reacted_over_the_lowest_intact_in_PBEsol_eV": -1.09, "structures_in_PBEsol": {"surface_cell_ang": [[10.69, 0.0], [5.35, 9.26]], "flat": {"shape": "planar", "raised_atoms": 0, "distances_between_neighbours_ang": [2.5, 2.51, 2.59, 2.6, 2.62, 2.63, 2.63], "each_atom's_nearest_in_the_slab_ang": ["Rh 2.46, Rh 2.46, Rh 2.56", "Rh 2.56, Rh 2.57, Rh 2.59", "Rh 2.46, Rh 2.46, Rh 2.57", "Rh 2.55, Rh 2.57, Rh 2.59", "Rh 2.55, Rh 2.57, Rh 2.58"], "heights_over_the_clean_slab's_highest_atom_but_H_ang": [2.0, 2.11, 2.01, 2.09, 2.08], "largest_move_of_a_slab_atom_but_H_ang": 0.12, "bader_charge_e": 1.97, "atoms'_Hirshfeld_moments_muB": [0.0, 0.0, 0.0, 0.0, 0.0], "moment_of_the_cell_muB": 0.0, "work_function_eV": 4.13, "binding_within_the_cluster_lifted_off_and_frozen_eV": 18.65, "binding_of_that_frozen_cluster_to_the_slab_eV": 19.83, "distance_to_its_periodic_image_ang": 5.5, "atoms_from_its_middle_ang": ["W -2.02 1.83 -0.06", "W -0.83 -0.48 0.06", "W 0.57 -2.66 -0.05", "W 0.48 1.79 0.03", "W 1.80 -0.48 0.03"], "nearest_slab_atoms_ang": ["Rh -0.80 2.65 -2.02", "Rh 1.90 -2.03 -2.02", "Rh -2.22 0.28 -1.96", "Rh -0.87 -2.06 -1.96", "Rh 0.51 0.29 -2.03", "Rh -3.54 2.64 -1.96", "Rh 0.51 -4.38 -1.96", "Rh 3.23 0.31 -1.97", "Rh 1.89 2.64 -1.97"]}, "heaped": {"shape": "three-dimensional", "raised_atoms": 1, "distances_between_neighbours_ang": [2.42, 2.42, 2.51, 2.51, 2.61, 2.76, 2.76, 2.99, 3.05], "each_atom's_nearest_in_the_slab_ang": ["Rh 2.43, Rh 2.56, Rh 2.62", "Rh 2.43, Rh 2.43, Rh 2.53", "Rh 2.43, Rh 2.56, Rh 2.62", "Rh 3.94", "Rh 2.54, Rh 2.54, Rh 2.56"], "heights_over_the_clean_slab's_highest_atom_but_H_ang": [1.98, 1.95, 1.98, 3.81, 2.1], "largest_move_of_a_slab_atom_but_H_ang": 0.18, "bader_charge_e": 1.84, "atoms'_Hirshfeld_moments_muB": [0.0, 0.0, 0.0, 0.0, 0.0], "moment_of_the_cell_muB": 0.0, "work_function_eV": 3.86, "binding_within_the_cluster_lifted_off_and_frozen_eV": 21.29, "binding_of_that_frozen_cluster_to_the_slab_eV": 16.23, "distance_to_its_periodic_image_ang": 7.3, "atoms_from_its_middle_ang": ["W -0.90 1.24 -0.38", "W 1.86 1.07 -0.42", "W 0.63 -1.40 -0.38", "W 0.27 0.16 1.44", "W -1.86 -1.07 -0.26"], "nearest_slab_atoms_ang": ["Rh 0.69 2.05 -2.30", "Rh 2.12 -0.43 -2.30", "Rh 0.75 -2.80 -2.37", "Rh -2.05 2.05 -2.37", "Rh 3.42 1.97 -2.19", "Rh -3.31 -0.33 -2.21", "Rh -1.94 -2.70 -2.21", "Rh -0.60 -0.34 -2.37"]}, "reacted": {"shape": "three-dimensional", "distances_between_neighbours_ang": [2.48, 2.5, 2.57, 2.61, 2.71, 2.75], "each_atom's_nearest_in_the_slab_ang": ["Rh 2.47, Rh 2.49, Rh 2.53", "Rh 2.47, Rh 2.60, Rh 2.61, Rh 2.62, Rh 2.63, Rh 2.65", "Rh 2.48, Rh 2.57, Rh 2.60", "Rh 2.46, Rh 2.47, Rh 2.64", "Rh 2.43, Rh 2.63, Rh 2.70"], "heights_over_the_clean_slab's_highest_atom_but_H_ang": [2.02, 0.02, 2.04, 2.04, 2.2], "slab_bonds_parted": {"Rh–Rh": 6}, "largest_move_of_a_slab_atom_but_H_ang": 2.49, "bader_charge_e": 2.58, "atoms'_Hirshfeld_moments_muB": [0.0, 0.0, 0.0, 0.0, 0.0], "moment_of_the_cell_muB": 0.0, "work_function_eV": 4.14, "distance_to_its_periodic_image_ang": 6.9, "atoms_from_its_middle_ang": ["W 1.99 -0.52 0.35", "W -0.56 -2.21 -1.64", "W 0.87 1.70 0.38", "W -1.69 1.63 0.37", "W -0.61 -0.60 0.54"], "nearest_slab_atoms_ang": ["Rh -1.80 -2.72 0.43", "Rh -0.57 2.54 -1.62", "Rh 3.44 0.20 -1.51", "Rh -1.97 0.15 -1.59", "Rh 2.15 2.54 -1.57", "Rh 0.73 0.17 -1.68", "Rh 2.08 -2.18 -1.56", "Rh 0.74 -4.46 -1.63", "Rh 0.75 -2.91 -3.79", "Rh -1.91 -2.91 -3.77", "Rh -3.28 2.50 -1.54", "Rh -1.92 -4.48 -1.64", "Rh -0.60 -0.62 -3.78", "Rh -3.29 -2.13 -1.59"]}}, "lone_adatom": {"binding_against_the_free_atom_eV": {"PBEsol": 7.27, "r²SCAN+rVV10": 6.37, "RPBE": 5.91}, "in_PBEsol": {"each_atom's_nearest_in_the_slab_ang": ["Rh 2.28, Rh 2.28, Rh 2.29"], "heights_over_the_clean_slab's_highest_atom_but_H_ang": [1.66], "largest_move_of_a_slab_atom_but_H_ang": 0.17, "bader_charge_e": 0.74, "atoms'_Hirshfeld_moments_muB": [0.0], "moment_of_the_cell_muB": 0.0, "work_function_eV": 4.52}}, "free_atom's_unpaired_electrons": {"PBEsol": 6.0, "r²SCAN+rVV10": 6.0, "RPBE": 6.0}, "bulk_metal_cohesive_energy_eV": {"PBEsol": 9.14, "r²SCAN+rVV10": 8.35, "RPBE": 7.65}, "clean_slab_in_PBEsol": {"work_function_eV": 5.29}, "other_runs": "Those of the lone adatom, the clean slab and the other references are in this pair's record of two atoms, and each smaller cluster's in its own.", "notes_on_the_results": {"doubts": ["With 5 W a reacted structure lies lower in PBEsol, so the intact ones that the energies use are only metastable.", "The clean slab is magnetic in r²SCAN+rVV10, which may be an artefact, and the energies there include whatever of that magnetism the metal quenches."]}, "run_times": ["search for a cluster's structures on the learned potential PET-MAD-S v1.6.0 (69 atoms): 469 s on 8 vCPUs (AMD EPYC).", "search for a cluster's structures on the learned potential PET-OMat-S v1.0.0 (69 atoms): 354 s on 8 vCPUs (AMD EPYC).", "PBEsol points of a first look at a cluster (first steps chosen on PET-MAD-S v1.6.0, corrected to them), in the DFT code, 9 runs (69 atoms): 148 to 622 s each on 8 vCPUs (AMD EPYC, AMD EPYC 9755, Intel Xeon).", "PBEsol points of a first look at a cluster (first steps chosen on PET-OMat-S v1.0.0, corrected to them), in the DFT code, 6 runs (69 atoms): 185 to 562 s each on 8 vCPUs (AMD EPYC, AMD EPYC 9755, Intel Xeon).", "PBEsol points that relax a cluster (first steps chosen on PET-MAD-S v1.6.0, corrected to them), in the DFT code, 2 runs (69 atoms): 122 to 144 s each on 8 vCPUs (AMD EPYC).", "PBEsol points that relax a cluster, with the search for lower states (first steps chosen on PET-OMat-S v1.0.0, corrected to them), in the DFT code, 2 runs (69 atoms): 470 to 514 s each on 16 vCPUs (Intel Xeon, Intel Xeon 6975P-C).", "PBEsol points that relax a cluster, with the search for lower states (first steps chosen on PET-MAD-S v1.6.0, corrected to them), in the DFT code, 2 runs (69 atoms): 380 to 827 s each on 16 vCPUs (AMD EPYC, Intel Xeon).", "r²SCAN+rVV10 points that relax a cluster, with the search for lower states (first steps chosen on PET-OMat-S v1.0.0, corrected to them), in the DFT code (69 atoms): 877 s on 16 vCPUs (AMD EPYC).", "RPBE points that relax a cluster, with the search for lower states (first steps chosen on PET-OMat-S v1.0.0, corrected to them), in the DFT code (69 atoms): 742 s on 16 vCPUs (AMD EPYC 9755).", "PBEsol single points of a cluster lifted off its slab, with the search for lower states, in the DFT code, 2 runs (5 atoms): 29 to 79 s each on 8 vCPUs (AMD EPYC 9755).", "r²SCAN+rVV10 points that relax a cluster, with the search for lower states (first steps chosen on PET-MAD-S v1.6.0, corrected to them), in the DFT code (69 atoms): 719 s on 16 vCPUs (AMD EPYC).", "RPBE points that relax a cluster, with the search for lower states (first steps chosen on PET-MAD-S v1.6.0, corrected to them), in the DFT code (69 atoms): 619 s on 16 vCPUs (AMD EPYC 9755)."]}